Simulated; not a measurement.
{"property": "segregation of a dopant, solute or vacancy to a planar fault", "host": "Ta", "host_structure": "bcc", "fault": "top of the slip by 1/2[1 -1 1] on (1 1 0)", "guest": "Ca on a site of Ta", "series": ["Guests on sites of Ta at the top of the slip by 1/2[1 -1 1] on (1 1 0) in bcc Ta"], "definition": "A segregation energy is that of the cell with the guest at a site, less that with it at the reference, 10.6 Å from the fault's middle. A negative one means that the fault binds the guest. The crystal has slipped by 0.50 of the vector, where its energy is highest, so a negative one lowers the barrier to slip.", "method": "r²SCAN, with plane waves and PAW, in a fixed periodic cell of 108 sites, in which the faults lie 21 Å apart and the guest 9.3 Å from its images. The learned potential PET-MAD, which knows no charge, relaxed 15 starts, with the guest or its neighbours pushed off each site. r²SCAN relaxed every atom, from each ideal site, keeping each start's symmetry, with each atomic plane's centre held sideways. The plane waves faded out smoothly about a cutoff of 330 eV, with Gaussian smearing of 0.2 eV, and energies are taken to zero width. It was relaxed on 4×3×1 k-points, and its energy is on 7×6×2 (generalised). The DFT code's search for lower electronic states ran on each final structure, on the coarser mesh, and included magnetic ones. PBEsol and RPBE repeated the main sites as single points on r²SCAN's structures, at 300 and 300 eV. The structures were scaled by 0.993 for PBEsol and 1.010 for RPBE, which brings the pure host to that functional's own volume. There is no spin–orbit coupling, and no vibration or temperature. Neighbours are listed out to 3.49 Å, or to 1.22 times the nearest one's distance if that is more.", "known_errors": "These segregation energies haven't been checked against measurements. Wider or longer cells, or denser k-meshes, moved the energies of ten substitutional solutes in nonmagnetic elemental metals by 0.005 eV (5%) on average, and at most by 0.02. Larger cells weren't tried in compounds. A search with three times the starts and no symmetry changed one of 13 cases drawn at random, none of them an interstitial, by over 0.01 eV. That was Ni in TiN, by 0.06, which can leave its site in several directions. A metal's expansion is an estimate, corrected by the finer mesh's stress and a guessed stiffness, and can differ by 0.05 Å from its relaxed structure's.", "segregation_energy_on_the_site_nearest_the_fault's_middle_eV": {"r2SCAN": -0.603, "PBEsol": -0.567, "RPBE": -0.539}, "agreement": "The methods agree on the sign. They span 0.064, or 11% of their mean size.", "sites": [{"height_ang": -1.24, "segregation_energy_eV": {"r2SCAN": -0.603, "PBEsol": -0.567, "RPBE": -0.539}, "r2SCAN": {"without_the_guest": {"neighbours_ang": "6 Ta at 2.863, 2 Ta at 2.870, 2 Ta at 3.305, 2 Ta at 3.312", "bader_charge_e": -0.02}, "neighbours_ang": "1 Ta at 2.940, 1 Ta at 2.946, 1 Ta at 2.965, 1 Ta at 2.973, 2 Ta at 3.008, 1 Ta at 3.041, 1 Ta at 3.051, 1 Ta at 3.333, 1 Ta at 3.343, 1 Ta at 3.384, 1 Ta at 3.390", "move_off_the_site_ang": 0.08, "bader_charge_e": 1.1, "segregation_on_the_coarser_mesh_eV": -0.6}}, {"height_ang": -3.59, "segregation_energy_eV": {"r2SCAN": -0.077, "PBEsol": -0.048, "RPBE": -0.051}, "r2SCAN": {"without_the_guest": {"neighbours_ang": "2 Ta at 2.848, 4 Ta at 2.862, 2 Ta at 2.870, 2 Ta at 3.292, 2 Ta at 3.305, 2 Ta at 3.312", "bader_charge_e": 0.02}, "neighbours_ang": "1 Ta at 2.964, 3 Ta at 2.972, 4 Ta at 2.981, 1 Ta at 3.318, 2 Ta at 3.327, 3 Ta at 3.338", "move_off_the_site_ang": 0.01, "bader_charge_e": 1.1, "segregation_on_the_coarser_mesh_eV": -0.086}}, {"height_ang": -5.91, "segregation_energy_eV": {"r2SCAN": 0.072}, "r2SCAN": {"without_the_guest": {"neighbours_ang": "2 Ta at 2.848, 4 Ta at 2.862, 2 Ta at 2.867, 2 Ta at 3.292, 4 Ta at 3.307", "bader_charge_e": 0.01}, "neighbours_ang": "2 Ta at 2.970, 5 Ta at 2.978, 1 Ta at 2.983, 1 Ta at 3.319, 1 Ta at 3.324, 1 Ta at 3.331, 1 Ta at 3.338, 2 Ta at 3.347", "move_off_the_site_ang": 0.04, "bader_charge_e": 1.1, "segregation_on_the_coarser_mesh_eV": 0.088}}, {"height_ang": -8.25, "segregation_energy_eV": {"r2SCAN": -0.019}, "r2SCAN": {"without_the_guest": {"neighbours_ang": "6 Ta at 2.862, 2 Ta at 2.867, 6 Ta at 3.306", "bader_charge_e": 0.0}, "neighbours_ang": "3 Ta at 2.981, 1 Ta at 2.985, 4 Ta at 2.993, 2 Ta at 3.331, 3 Ta at 3.344, 1 Ta at 3.347", "move_off_the_site_ang": 0.0, "bader_charge_e": 1.1, "segregation_on_the_coarser_mesh_eV": -0.006}}, {"height_ang": -10.59, "role": "the reference", "stands_at_eV": 0.0, "r2SCAN": {"without_the_guest": {"neighbours_ang": "8 Ta at 2.862, 6 Ta at 3.305", "bader_charge_e": 0.0}, "neighbours_ang": "2 Ta at 2.982, 6 Ta at 2.989, 2 Ta at 3.328, 4 Ta at 3.343", "move_off_the_site_ang": 0.0, "bader_charge_e": 1.1}}], "change_in_the_fault's_energy_for_each_percent_of_those_sites_mJ_per_m2": {"about": "It's an estimate for dilute guests spread at random, with no segregation. One part sums the energies on the 6 atomic planes of Ta nearest the fault, and is uncertain by about 2.4, from the reference alone. The other is from the fault's own stress, as each per cent changes the lattice by +0.155%, taken as alike along all axes.", "r2SCAN": -23.4, "its_parts": {"from_the_sites": -25.2, "from_the_lattice": 1.8}}, "relaxation_volume_at_the_reference_from_the_cell's_pressure_r2SCAN_ang3": 8.4, "clean_fault_r2SCAN": {"energy_mJ_per_m2": 765, "expansion_along_the_normal_ang": 0.14, "volume_for_each_site_ang3": 18.17}, "perfect_crystal_r2SCAN": {"space_group": "Im-3m (229)", "unstrained_cell_to_which_the_indices_refer": {"a_ang": 3.305, "b_ang": 3.305, "c_ang": 3.305, "alpha": 90.0, "beta": 90.0, "gamma": 90.0}, "bulk_modulus_at_fixed_shape_and_sites_GPa": 200}, "structures_r2SCAN": {"about": "The atoms are those nearest the guest, in Å from it, with z along the fault's normal.", "cell_ang": [[7.633, -5.397, 0.0], [1.908, 10.794, 0.0], [-1.431, 0.0, 21.175]], "at_a_height_of_-1.24_ang": ["Ca 0.000 0.000 0.000", "Ta 1.492 0.050 2.532", "Ta -1.503 -0.029 2.533", "Ta 2.964 0.014 -0.062", "Ta -2.972 0.000 -0.059", "Ta -0.980 -1.358 -2.498", "Ta 0.975 1.374 -2.494", "Ta 0.939 -2.891 -0.097", "Ta -0.944 2.900 -0.088", "Ta -1.939 -2.709 -0.098", "Ta 1.931 2.727 -0.097", "Ta 1.923 -1.362 -2.428", "Ta -1.930 1.376 -2.424", "Ta -0.503 -2.699 2.425", "Ta 0.497 2.710 2.429", "Ta 2.357 -2.628 2.405", "Ta -2.369 2.648 2.408", "Ta 3.814 -2.691 -0.077", "Ta -0.006 -4.041 -2.443", "Ta 3.813 1.345 -2.444", "Ta -3.820 -1.330 -2.445", "Ta -0.002 4.054 -2.440", "Ta -0.004 0.007 -4.757", "Ta -3.352 -2.712 2.412", "Ta 3.352 2.723 2.412", "Ta -4.327 0.028 2.430", "Ta 0.476 -1.340 4.782", "Ta -0.487 1.353 4.785"], "at_the_reference": ["Ca 0.000 0.000 0.000", "Ta 2.982 0.006 0.000", "Ta -2.982 -0.006 0.000", "Ta -0.988 2.821 0.000", "Ta 0.996 1.397 -2.447", "Ta -0.996 -1.397 2.447", "Ta 0.988 -2.821 0.000", "Ta 0.991 1.399 2.450", "Ta -0.991 -1.399 -2.450", "Ta 1.921 2.717 0.000", "Ta -1.921 -2.717 0.000", "Ta -1.924 1.365 -2.367", "Ta 1.924 -1.365 2.367", "Ta -1.927 1.368 2.366", "Ta 1.927 -1.368 -2.366", "Ta 3.816 -2.699 0.000", "Ta 3.818 1.342 2.352", "Ta -3.818 -1.342 -2.352", "Ta 3.819 1.346 -2.352", "Ta -3.819 -1.346 2.352", "Ta -0.002 4.051 2.350", "Ta -0.006 4.050 -2.351", "Ta 0.006 -4.050 2.351", "Ta 0.002 -4.051 -2.350", "Ta 0.001 0.000 -4.699", "Ta -0.001 0.000 4.699"]}, "run_times": ["r²SCAN relaxation of the perfect crystal, in the DFT code (1 atoms): 18 s on 8 vCPUs (AMD EPYC).", "r²SCAN single points of the perfect crystal, in the DFT code (9 atoms): 131 s on 8 vCPUs (AMD EPYC).", "r²SCAN relaxations and single points along a slip, in the DFT code (9 atoms): 742 s on 16 vCPUs (AMD EPYC).", "a search of a guest's sites and forms on the learned potential PET-MAD (108 atoms): 50 s on 16 vCPUs (AMD EPYC).", "r²SCAN runs of the wide cell without a guest, in the DFT code, 2 runs (108 atoms): 644 to 974 s each on 16 vCPUs (AMD EPYC, Intel Xeon).", "r²SCAN relaxation and single point of a guest at one site, in the DFT code, 5 runs (108 atoms): 3,047 to 7,383 s each on 16 vCPUs (Intel Xeon, Intel Xeon 6975P-C).", "PBEsol search for the perfect crystal's volume, in the DFT code (1 atoms): 7 s on 8 vCPUs (AMD EPYC).", "PBEsol single points on r²SCAN's structures, in the DFT code, 3 runs (108 atoms): 1,171 to 1,491 s each on 16 vCPUs (Intel Xeon, Intel Xeon 6975P-C).", "RPBE search for the perfect crystal's volume, in the DFT code (1 atoms): 6 s on 8 vCPUs (AMD EPYC).", "RPBE single points on r²SCAN's structures, in the DFT code, 3 runs (108 atoms): 1,282 to 1,565 s each on 16 vCPUs (AMD EPYC, AMD EPYC 9755, Intel Xeon)."]}